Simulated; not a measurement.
{"property": "nucleation of a metal on a surface: a small cluster, flat against heaped", "metal": "Pd", "atoms": 3, "substrate": "bare TiN(100)", "series": ["Pd clusters on bare TiN(100), by the number of atoms", "Clusters of 3 atoms on bare TiN(100), by the metal", "Clusters of 3 Pd atoms, by the substrate"], "slab": "The slab was cut from the bulk crystal, with 4 atomic layers. The lowest 2 are held at the bulk's places. Its cell has 104 atoms. ", "method": "Plane-wave PAW DFT, with a dipole correction, a 3×3 k-mesh and 0.15 eV of Gaussian smearing, from which the energies are extrapolated to none. r²SCAN+rVV10 (cutoff 510 eV) chose the structures. RPBE (510 eV) and PBEsol (510 eV) relaxed those again wherever they give a value, with no wider search. All are on r²SCAN+rVV10's lattice. In the DFT code each final energy had a search for lower electronic states with collinear spins, which doesn't try every magnetic order. There is no spin–orbit, zero-point or thermal term, and no vibrations were calculated. The free atom is in each method's lowest state, which needn't be the real atom's.", "search": "The learned potentials PET-MAD-S v1.6.0 and PET-OMat-S v1.0.0 (with D3) and a third one relaxed 370 random, grown and altered starts, and any that split or came within 4.3 Å of its periodic image was dropped. r²SCAN+rVV10 at 450 eV on a 2×2 k-mesh shifted off Γ began to relax 18 of their low structures, and went on with 8, of which 4 had the full settings. A potential also chose some of the relaxations' steps, but every structure here ends on DFT's own forces (at most 0.06 eV/Å, or 0.08 in the other relaxed methods).", "definitions": "A cluster is heaped if an atom sits on top of others, or stands over 1.2 Å above one and clearly further from the slab, so an upright one counts. Any other is called flat, and can be tilted, puckered or even three-dimensional. Either may be a saddle. One under which a bond of the slab has parted counts apart, as reacted. Reactions, alloying and defects weren't searched for. But for their difference, the energies are of the lower of flat and heaped, and a positive binding is a gain.", "known_errors": "This method missed our own marks against measurements. In r²SCAN+rVV10, dimers' binding on metals had a median error of 47% (0.09 eV; always guessing the measured median gives 34%), too strong in 6 of 14, with the right sign in 10 of 11 changes over 0.1 eV. Lone atoms' binding, nearly all on metals, had a median error of 26% (0.53 eV; always guessing the measured median gives 15%), too strong in 21 of 26, with the right sign in 48 of 62 changes over 0.1 eV. Whether the flat cluster of six is the lower gave the observed wetting in 50 of 59 pairs, and wrongly said 'wets' in 9 and 'does not wet' in 0, while guessing that metals alone are wetted gets 50. No nitride, silica or passivated face was among these. A search of twice the effort from another seed, on 25 random pairs of this sort, ended over 0.1 eV lower for 8 of 129 structures and as much higher for 1 (by at most 1.2 eV, or 11% of that one's binding against free atoms). It found 6 forms that the first hadn't, and missed 3. With a denser mesh (and a metal one layer thicker) or a wider sheet, the binding per atom of 12 clusters of four against free atoms moved by at most 0.09 eV (2%). Heaped less flat moved by at most 0.11 eV (10% of its mean size), but for one case whose new search missed the lowest heap, by 2.0 eV.", "doubts": ["Bulk Pd is magnetic in r²SCAN+rVV10 and RPBE, which the real metal isn't.", "Some of these results are doubtful; see the notes after them."], "energies_eV": {"heaped less flat, for the whole cluster (positive if flat is lower)": {"r²SCAN+rVV10": 0.3, "RPBE": -0.04, "PBEsol": 0.23}, "binding per atom, against lone adatoms": {"r²SCAN+rVV10": 0.48, "RPBE": 0.37, "PBEsol": 0.51}, "binding of the last atom, against a lone adatom": {"r²SCAN+rVV10": 0.8, "RPBE": 0.64, "PBEsol": 0.81}, "energy per atom over the bulk metal": {"r²SCAN+rVV10": 1.12, "RPBE": 0.87, "PBEsol": 1.12}, "binding per atom, against free atoms": {"r²SCAN+rVV10": 3.32, "RPBE": 2.23, "PBEsol": 3.33}}, "agreement_on_the_sign": {"heaped less flat, for the whole cluster (positive if flat is lower)": "too close to tell, as a value is within 0.05 eV of zero", "binding per atom, against lone adatoms": "all 3 methods agree"}, "structures_in_r²SCAN+rVV10": {"surface_cell_ang": [[10.77, 0.0], [0.0, 10.77]], "flat": {"shape": "planar", "raised_atoms": 0, "distances_between_neighbours_ang": [2.72, 2.72, 2.84], "each_atom's_nearest_in_the_slab_ang": ["N 2.04", "N 2.16, Ti 2.47", "N 2.16, Ti 2.47"], "heights_over_the_clean_slab's_highest_atom_but_H_ang": [1.9, 1.99, 1.99], "largest_move_of_a_slab_atom_but_H_ang": 0.13, "bader_charge_e": -0.79, "atoms'_Hirshfeld_moments_muB": [0.0, 0.0, 0.0], "moment_of_the_cell_muB": 0.0, "work_function_eV": 3.75, "binding_within_the_cluster_lifted_off_and_frozen_eV": 3.63, "binding_of_that_frozen_cluster_to_the_slab_eV": 6.32, "distance_to_its_periodic_image_ang": 8.0, "atoms_from_its_middle_ang": ["Pd 1.52 0.30 -0.06", "Pd -0.48 -1.54 0.03", "Pd -1.04 1.24 0.03"], "nearest_slab_atoms_ang": ["N 1.35 0.27 -2.09", "N -1.18 1.96 -2.00", "N -0.34 -2.27 -2.00", "Ti -0.79 -0.16 -1.99", "Ti 3.44 0.68 -2.08", "Ti 1.77 -1.83 -2.06", "Ti 0.93 2.37 -2.06", "Ti -2.43 -2.65 -2.09", "Ti -3.26 1.51 -2.09", "N -2.85 -0.57 -2.04"]}, "heaped": {"shape": "planar", "raised_atoms": 1, "distances_between_neighbours_ang": [2.52, 2.52, 2.67], "each_atom's_nearest_in_the_slab_ang": ["N 2.03", "N 2.03", "Ti 4.10"], "heights_over_the_clean_slab's_highest_atom_but_H_ang": [1.86, 1.86, 3.95], "largest_move_of_a_slab_atom_but_H_ang": 0.17, "bader_charge_e": -0.86, "atoms'_Hirshfeld_moments_muB": [0.0, 0.0, 0.0], "moment_of_the_cell_muB": 0.0, "work_function_eV": 3.93, "binding_within_the_cluster_lifted_off_and_frozen_eV": 4.13, "binding_of_that_frozen_cluster_to_the_slab_eV": 5.52, "distance_to_its_periodic_image_ang": 8.7, "atoms_from_its_middle_ang": ["Pd -0.86 -1.03 -0.70", "Pd 0.63 1.19 -0.70", "Pd 0.23 -0.15 1.39"], "nearest_slab_atoms_ang": ["N 0.63 1.43 -2.72", "N -1.09 -1.14 -2.71", "Ti 1.07 -0.72 -2.58", "Ti -1.50 0.99 -2.62", "Ti 2.71 1.81 -2.66", "Ti -0.64 -3.21 -2.67", "Ti 0.20 3.48 -2.68", "Ti -3.14 -1.53 -2.68"]}}, "lone_adatom": {"binding_against_the_free_atom_eV": {"r²SCAN+rVV10": 2.83, "RPBE": 1.85, "PBEsol": 2.82}, "in_r²SCAN+rVV10": {"each_atom's_nearest_in_the_slab_ang": ["N 2.02"], "heights_over_the_clean_slab's_highest_atom_but_H_ang": [1.9], "largest_move_of_a_slab_atom_but_H_ang": 0.11, "bader_charge_e": -0.35, "atoms'_Hirshfeld_moments_muB": [0.2], "moment_of_the_cell_muB": 0.5, "work_function_eV": 3.16}}, "free_atom's_unpaired_electrons": {"r²SCAN+rVV10": 0.0, "RPBE": 0.0, "PBEsol": 0.0}, "bulk_metal_cohesive_energy_eV": {"r²SCAN+rVV10": 4.44, "RPBE": 3.09, "PBEsol": 4.44}, "clean_slab_in_r²SCAN+rVV10": {"work_function_eV": 2.77}, "other_runs": "Those of the lone adatom, the clean slab and the other references are in this pair's record of two atoms, and each smaller cluster's in its own.", "notes_on_the_results": {"doubts": ["The program questioned the state or energy of the lone adatom in r²SCAN+rVV10 (unconfirmed_state)."]}, "run_times": ["relaxations with a learned potential, and not DFT, 4 runs (107 atoms): 1 to 15 s each on one shared H100.", "search for a cluster's structures on the learned potential PET-MAD-S v1.6.0 (107 atoms): 440 s on 8 vCPUs (AMD EPYC).", "search for a cluster's structures on the learned potential PET-OMat-S v1.0.0 (107 atoms): 397 s on 8 vCPUs (AMD EPYC).", "r²SCAN+rVV10 points of a first look at a cluster, in the DFT code, 10 runs (107 atoms): 97 to 393 s each on 8 vCPUs (AMD EPYC, AMD EPYC 9755, Intel Xeon).", "r²SCAN+rVV10 points of a first look at a cluster (first steps chosen on PET-MAD-S v1.6.0, corrected to them), in the DFT code, 3 runs (107 atoms): 118 to 254 s each on 8 vCPUs (AMD EPYC, Intel Xeon).", "r²SCAN+rVV10 points of a first look at a cluster (first steps chosen on PET-OMat-S v1.0.0, corrected to them), in the DFT code, 5 runs (107 atoms): 99 to 294 s each on 8 vCPUs (AMD EPYC, Intel Xeon).", "r²SCAN+rVV10 points that relax a cluster (first steps chosen on PET-MAD-S v1.6.0, corrected to them), in the DFT code (107 atoms): 204 s on 8 vCPUs (AMD EPYC).", "r²SCAN+rVV10 points that relax a cluster (first steps chosen on PET-OMat-S v1.0.0, corrected to them), in the DFT code, 2 runs (107 atoms): 433 to 870 s each on 8 vCPUs (AMD EPYC, Intel Xeon).", "r²SCAN+rVV10 points that relax a cluster, with the search for lower states (first steps chosen on PET-MAD-S v1.6.0, corrected to them), in the DFT code, 3 runs (107 atoms): 615 to 1,402 s each on 32 vCPUs (Intel Xeon).", "r²SCAN+rVV10 points that relax a cluster, with the search for lower states, in the DFT code (107 atoms): 895 s on 32 vCPUs (AMD EPYC 9755).", "RPBE points that relax a cluster, with the search for lower states (first steps chosen on PET-MAD-S v1.6.0, corrected to them), in the DFT code, 2 runs (107 atoms): 371 to 631 s each on 32 vCPUs (AMD EPYC 9755, Intel Xeon).", "PBEsol points that relax a cluster, with the search for lower states (first steps chosen on PET-MAD-S v1.6.0, corrected to them), in the DFT code, 2 runs (107 atoms): 317 to 533 s each on 32 vCPUs (Intel Xeon).", "r²SCAN+rVV10 single points of a cluster lifted off its slab, with the search for lower states, in the DFT code, 2 runs (3 atoms): 203 to 502 s each on 8 vCPUs (AMD EPYC 9755)."]}